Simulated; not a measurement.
{"reaction": "MoBr4 + H → MoBr3 + HBr", "what": "Abstraction in the gas: H takes Br from Mo.", "about": "One reaction of two uncharged molecules in the gas. The first is a precursor for atomic layer or chemical vapour deposition, a fragment of one or the product of its earlier exchanges, and the other a co-reactant, etchant, by-product or radical that it may meet. Such reactions run where doses overlap, and are only analogues of those on a surface. The reaction was listed by rule, so the same pair may react faster in another way, and its molecules may never have been made. Each is taken as a monomer, though some, such as BH3 and many of Al's, dimerise. Formulas show which atoms are joined, and no multiple bonds.", "method": {"program": "PySCF 2.15.1, in Gaussian basis sets with density fitting. Elements beyond Kr have scalar-relativistic core potentials, and lighter ones no relativity.", "search": "The learned potential OrbMol-v2 searched each molecule's shapes, conformers and spins. It sought the path from random guesses with the bonds half made, and by drawing the free molecules together, and followed each saddle down on both sides. Isomers of one complex are taken to interconvert freely.", "structures": "The lowest few forms of each molecule and the lowest path's saddles were relaxed in ωB97X-D3(BJ), in def2-TZVP with def2-SVP on C and H. So were that path's intermediates, and the reactants' complex and the deepest one where the potential binds them by over 34 kJ/mol, in one whole spin. That functional also gave the harmonic vibrations (by finite differences), the dipoles, the Mayer bond orders and the Hirshfeld charges, whose free atoms are spherical, spin-restricted Hartree–Fock ones.", "energies": "Single points on those structures in def2-TZVPD, with no counterpoise correction. ωB97M-V is the main method, and each molecule has the spin that is lowest in it. Open shells are unrestricted, and so is a singlet saddle, pair's complex or molecule with a partly filled d shell, where ωB97X-D3(BJ) finds that lower. Those states were tested for stability only in that functional, from which the others start. The d⁰ molecules of Cr, Ru and Os were tested too, unless a doubt says otherwise, but are taken as open shells only where all four functionals prefer that by 8 kJ/mol or more, since exact exchange favours it. Other singlet molecules are restricted and untested. r²SCAN has no exact exchange, and usually puts barriers too low. Spin–orbit coupling is left out, but for the levels of free O, OH and halogen atoms, which are from separate first-order PBE0 runs in our DFT code.", "CCSD(T)": "On restricted Hartree–Fock orbitals with a frozen core, in def2-TZVPP, plus MP2's change on going to def2-QZVPP. It isn't extrapolated to a complete basis. Transition metals' outer s and p shells, and the d shells of Ga to Br and In to I, are correlated in these valence bases with no counterpoise correction, which overbinds their saddles and complexes (by up to 26 kJ/mol, or 39%, in a few tests in MP2).", "thermal_terms": "Ideal gases at 1 bar, of rigid rotors with unscaled harmonic vibrations, each in one conformer. The entropy of modes under about 100 cm⁻¹ is damped by Grimme's formula. All the methods share these terms.", "rates": "Transition-state theory from the free reactants over each saddle, with Eckart's tunnelling. That is in series with their meeting, as hard spheres 5 Å across, and with the products' parting, by detailed balance with such a meeting (or for a single product, with its falling apart at kT/h). They're forward rates, in the limit of high pressure, with any complex in a steady state. An error of 10 kJ/mol changes one eightfold at 300 °C. The shared entropies' error can be tenfold too, and isn't in the spread."}, "known_errors": ["Against measurements on small molecules, ωB97M-V missed three of our five marks. Its reaction enthalpies are off by 7 kJ/mol on average (8%) in 27 cases with no transition metal, which passed, and by 20 (24%) in 14 with one, which missed. Its 16 rates of abstraction are off threefold on average, which passed. Its 12 other rates are off twentyfold, and their changes between like cases by 106%, which missed. The worst are its only two of transition metals: Ti(NMe2)4 with NH3 is ten million times too slow, for no known reason, and Fe(CO)4 with H2, which changes spin, 20,000 times too fast. Its 20 activation energies are off by 7 kJ/mol (42%), which missed. In that order CCSD(T), which lacks that Ti case, is off by 6%, 16%, elevenfold, eightfold and 21%. Four more cases have no calculated rate. Nearly all the rates are of silanes and germanes, and none is of Mo, W, Ru, Rh or Ir, nor of an exchange between centres, a silylation, an addition to an oxo or a transfer of O.", "In 47 random cases with a rate, most of them small, a separate search from other random starts gave one over ten times higher in 1 (2%), by 300,000 times, and over ten times lower in 2.", "DFT refines only the potential's lowest saddle for a stage, unless that fails. "], "molecules": {"MoBr4": {"spin": "triplet", "other_spins_over_it_kJ_mol": {"singlet, as one determinant that mixes spins (⟨S²⟩ is 1.00 in ωB97M-V), so the pure spin's gap can be twice this": {"ωB97M-V": 33.7, "PW6B95-D3(BJ)": 31.6, "PBE0-D3(BJ)": 34.6, "r²SCAN-D4": 41.5}}, "reacting_bonds": ["Mo–Br 2.36 Å, order 1.17"], "charges_e": ["Mo +0.49"], "dipole_D": 0.0, "symmetry_number": 12}, "H": {"spin": "doublet", "dipole_D": 0.0, "symmetry_number": 1}, "MoBr3": {"spin": "quartet", "charges_e": ["Mo +0.47"], "dipole_D": 0.01, "symmetry_number": 6}, "HBr": {"spin": "singlet", "reacting_bonds": ["H–Br 1.42 Å, order 0.99"], "dipole_D": 0.95, "symmetry_number": 1}}, "reaction_enthalpy_at_298_K_kJ_mol": {"ωB97M-V": -101.3, "PW6B95-D3(BJ)": -76.0, "PBE0-D3(BJ)": -75.5, "r²SCAN-D4": -64.6, "CCSD(T)": -91.2, "range": "36.7 kJ/mol, 45% of their mean size", "signs": "agree"}, "of_which_zero_point_kJ_mol": 13.3, "reaction_entropy_at_298_K_J_mol_K": 52.0, "ωB97M-V_reaction_free_energy_at_1_bar_kJ_mol": {"100 °C": -121.2, "200 °C": -126.7, "300 °C": -132.1, "400 °C": -137.3}, "paths": [{"whole_spin": "quartet", "tries": 256, "path": "The lowest that one search found. A lower one may exist.", "another_search": "Those tries were in two searches, and the other's path is 0.1 powers of ten slower at 300 °C in ωB97M-V.", "stages": [{"saddle_between": "the reactants' complex and the products' complex, by descents in DFT", "imaginary_mode_cm-1": "952i", "enthalpy_over_the_free_reactants_at_298_K_kJ_mol": {"ωB97M-V": 16.0, "PW6B95-D3(BJ)": 6.2, "PBE0-D3(BJ)": 2.0, "r²SCAN-D4": -11.9, "CCSD(T)": 12.9, "range": "27.9 kJ/mol, 285% of their mean size", "signs": "differ"}, "of_which_zero_point_kJ_mol": 1.6, "entropy_at_298_K_J_mol_K": -77.4, "parting": ["Mo–Br 2.42 Å, order 1.01"], "forming": ["H–Br 1.95 Å, order 0.24"], "charge_on_the_first_reactants_atoms_e": -0.03, "spin_on_them": 2.35, "structure_Å": "Mo 0.00 0.00 0.00; Br -0.61 -1.85 1.33; Br -1.03 1.96 0.96; Br 2.34 0.34 0.03; Br -0.81 -0.22 -2.21; H -1.86 3.56 1.73"}], "lowest_complexes_found": [{"what": "the products' complex", "enthalpy_over_the_free_reactants_at_298_K_kJ_mol": {"ωB97M-V": -116.3, "PW6B95-D3(BJ)": -91.7, "PBE0-D3(BJ)": -91.4, "r²SCAN-D4": -77.0, "range": "39.3 kJ/mol, 42% of their mean size", "signs": "agree"}, "entropy_at_298_K_J_mol_K": -62.6, "parting": ["Mo–Br 2.74 Å, order 0.39"], "forming": ["H–Br 1.43 Å, order 0.94"], "charge_on_the_first_reactants_atoms_e": -0.13, "spin_on_them": 2.99}, {"what": "the reactants' complex", "enthalpy_over_the_free_reactants_at_298_K_kJ_mol": {"ωB97M-V": -31.4, "PW6B95-D3(BJ)": -36.3, "PBE0-D3(BJ)": -36.1, "r²SCAN-D4": -40.4, "range": "9.0 kJ/mol, 25% of their mean size", "signs": "agree"}, "entropy_at_298_K_J_mol_K": -81.3, "parting": ["Mo–Br 2.42 Å, order 0.92"], "forming": ["H–Br 1.96 Å, order 0.28"], "other_bonds_between_the_two": ["Mo–H 1.83 Å, order 0.49"], "charge_on_the_first_reactants_atoms_e": -0.03, "spin_on_them": 2.73}]}], "rates": {"°C": [100, 200, 300, 400], "log10_rate_constant_cm3_per_molecule_and_s": {"ωB97M-V": [-12.5, -11.9, -11.5, -11.2], "PW6B95-D3(BJ)": [-11.1, -10.9, -10.6, -10.5], "PBE0-D3(BJ)": [-10.6, -10.4, -10.3, -10.2], "r²SCAN-D4": [-9.0, -9.1, -9.2, -9.2], "CCSD(T)": [-12.0, -11.6, -11.2, -11.0], "range": [3.5, 2.8, 2.3, 2.0]}, "ωB97M-V_log10_chance_per_collision": [-3.8, -3.3, -3.0, -2.7], "ωB97M-V_limited_at_300_°C_by": "a saddle", "ωB97M-V_tunnelling_factor_at_the_highest_saddle": [1.8, 1.4, 1.3, 1.2]}, "run_times": ["search over shapes, conformers and spins, with the learned potential OrbMol-v2, 3 runs (2 to 5 atoms): 14 to 17 s each on 4 vCPUs (AMD EPYC).", "ωB97X-D3(BJ) relaxations and vibrations, and single points in four functionals, in PySCF, 2 runs (4 to 5 atoms): 1,526 to 6,673 s each on 16 vCPUs (AMD EPYC, Intel Xeon).", "ωB97X-D3(BJ) relaxations and vibrations, and single points in four functionals, in PySCF, 2 runs (1 to 2 atoms): 3 to 10 s each on 4 vCPUs (AMD EPYC).", "search for a reaction's path, with the learned potential OrbMol-v2, 2 runs (6 atoms): 88 to 318 s each on 16 vCPUs (AMD EPYC).", "ωB97X-D3(BJ) saddle search and vibrations, and single points in four functionals, in PySCF, 2 runs (6 atoms): 3,880 to 4,865 s each on 8 vCPUs (AMD EPYC).", "ωB97X-D3(BJ) relaxation of a complex, its vibrations, and single points in four functionals, in PySCF, 3 runs (6 atoms): 1,094 to 2,816 s each on 8 vCPUs (AMD EPYC).", "CCSD(T) in a triple-zeta basis, and MP2 in that and a quadruple-zeta one, in PySCF, 3 runs (5 to 6 atoms): 3,244 to 4,823 s each on 32 vCPUs (AMD EPYC, Intel Xeon).", "CCSD(T) in a triple-zeta basis, and MP2 in that and a quadruple-zeta one, in PySCF, 2 runs (1 to 2 atoms): 2 to 6 s each on 4 vCPUs (AMD EPYC).", "CCSD(T) in a triple-zeta basis, and MP2 in that and a quadruple-zeta one, in PySCF (4 atoms): 1,719 s on 16 vCPUs (AMD EPYC)."]}